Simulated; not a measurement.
{"subject": "Diffusion of the O vacancy, at charge +2, along the (-101) twin boundary of HfO2 (monoclinic)", "series": ["Vacancies, alone or with a guest, diffusing along the (-101) twin boundary of HfO2 (monoclinic), in which the moving element or its charge changes", "Diffusion of the O vacancy, at charge +2, along grain boundaries of HfO2 (monoclinic), in which the boundary changes"], "method": "Plane-wave PAW r²SCAN, at a cutoff of 540 eV, with no spin–orbit coupling, zero-point energy, tunnelling or entropy. The periodic cell has 192 sites and one defect, 8.5 Å from its images. Its size is fixed, as are the atoms at its second boundary, 15.9 Å away. The perfect crystal's cell has 240 sites, and meshes that are about as dense. A learned potential proposed the defect's forms and the hops between them, some of several atoms at once, within about 4.5 Å of the boundary. An optimiser of ours then relaxed on r²SCAN's forces the forms that might be lowest, and the forms and saddles of the lowest routes, aiming at 0.03 eV/Å, on 3 k-points and with a Gaussian smearing of 0.01 eV. Those runs had no spin. Hops in which atoms pass from site to site in a ring round the cell were left out. Each relaxed hop was traced from end to end, in steps that move no atom by more than about 0.7 Å, so a short one may have no points but its ends and its top. No frequencies were calculated. Each energy is a single point on 3 k-points, with a search for lower electronic states, extrapolated from a smearing of 0.01 eV. In the hybrids that search is the program's lighter one. The other methods are such single points on r²SCAN's deciding structures, on 3 k-points, scaled to their own volume of HfO2: HSE06 (510 eV, lengths × 1), DD-PBE0 (510 eV, lengths × 1.001) and PBEsol (510 eV, lengths × 0.9974). Lengths, charges and moments are r²SCAN's. DD-PBE0 is a dielectric-dependent hybrid, whose share of exact exchange, 0.22, is one over r²SCAN's electronic permittivity of the host. The cell's charge is fixed, on a uniform background, with no correction for its images. Levels are means over the k-points, counted from the perfect crystal's valence edge. One with little share near the defect is the host's. The cell's charge bends the bands, and so shifts them by tenths of an eV or more. A route is a chain of hops that carries the defect on without end, at least partly along the named direction, and its migration barrier is its highest point over that defect's lowest form. Of the host's atoms only O was sent from site to site, so forms and routes with antisites weren't sought, though any that turned up count. They could raise or lower the barrier. The clean boundary has the crystal's composition, and a strongly bound defect may mean that a real one doesn't. Each migration barrier counts from the lowest state in its own cell, so where the boundary binds the mover it can have a higher one than the crystal and still carry more.", "known_errors": "In random cases with a gap, a second search, twice as hard and on another potential, changed the easiest direction's value by 0.14 eV on average (10% of the mean value), and by over 0.1 eV in 2 of 12, and the other direction's by 0.05 eV on average (3% of the mean value), and by over 0.1 eV in 1 of 10. In tests, mostly of metals' grain boundaries, a new search in a cell of about twice the area changed the easiest direction's value by 0.15 eV on average (8% of the mean value), and by over 0.1 eV in 7 of 12, and the other direction's by 0.13 eV on average (6% of the mean value), and by over 0.1 eV in 3 of 11. One ordered boundary or interface at 0 K isn't a real one, which is more disordered and has many routes.", "lab_check": "This sort missed its lab check, of migration barriers in oxides. The mean error of r²SCAN was 2.69 eV for 6 measured activation energies, none in HfO₂ (75% of their size, with all of ours too low). Differences between movers in one oxide were off by 2.33 eV, or 166% of their measured size. A measured one can include the cost of forming the defect, which a migration barrier doesn't.", "clean_boundary": {"method": "r²SCAN", "crystal": "monoclinic", "disorientation_deg": 180.0, "energy_J_m2": 0.742, "excess_volume_A": 0.06, "roomiest_hole_radius_A": 2.21, "roomiest_hole_radius_in_the_bulk_A": 2.03, "repeat_in_coincidence_cells": 1, "found_by": "A search of 1,630 trials on interatomic potentials, ranked by the learned PET-MAD, varied the grains' slide, the boundary's number of atoms and its repeat, at the crystal's composition. r²SCAN relaxed the lowest candidates, and this is the lowest of those that ended soundly, or the simplest that ties with it."}, "gap_of_the_perfect_crystal_eV": {"r²SCAN": 4.59, "HSE06": 5.68, "DD-PBE0": 6.15, "PBEsol": 4.0}, "doubts": ["Some of these results are doubtful; see the notes after them."], "in_the_perfect_crystal": [{"defect": "the O vacancy", "searched": {"PET-MAD": {"starts": 10, "forms": 2, "paths": 21}, "r²SCAN": {"forms": 2, "paths": 1, "further_tops_looked_at": 1}}, "forms": [{"form": "A", "emptiest_O_site_before_it_was_emptied": {"neighbours_A": {"Hf": [2.04, 2.05, 2.14]}, "next_atom_beyond_those_A": 2.53, "Voronoi_volume_A3": 13.2}, "nearest_atom_to_that_site_now_A": 2.16, "levels": {"r²SCAN": {"highest_filled": {"eV": 0.01, "share_near_the_defect": 0.02}, "lowest_empty": {"eV": 3.97, "share_near_the_defect": 0.82}}, "HSE06": {"highest_filled": {"eV": 0.01, "share_near_the_defect": 0.02}, "lowest_empty": {"eV": 5.03, "share_near_the_defect": 0.83}}}, "over_the_lowest_form_eV": {"r²SCAN": 0.0}}, {"form": "B", "emptiest_O_site_before_it_was_emptied": {"neighbours_A": {"Hf": [2.14, 2.16, 2.24, 2.25]}, "next_atom_beyond_those_A": 2.53, "Voronoi_volume_A3": 12.2}, "nearest_atom_to_that_site_now_A": 2.18, "levels": {"r²SCAN": {"highest_filled": {"eV": 0.01, "share_near_the_defect": 0.02}, "lowest_empty": {"eV": 3.8, "share_near_the_defect": 0.83}}}, "over_the_lowest_form_eV": {"r²SCAN": 0.64}}], "main_hops": [{"hop": 1, "between_forms": ["A", "A"], "atoms_that_move_A": [["O", 2.44]], "O_at_the_top": {"neighbours_A": {"Hf": [2.06, 2.24]}, "next_atom_beyond_those_A": 2.54, "Voronoi_volume_A3": 15.1, "Bader_charge_e": -1.39}, "levels": {"r²SCAN": {"highest_filled": {"eV": 0.0, "share_near_the_defect": 0.03}, "lowest_empty": {"eV": 4.22, "share_near_the_defect": 0.81}}, "HSE06": {"highest_filled": {"eV": 0.01, "share_near_the_defect": 0.03}, "lowest_empty": {"eV": 5.26, "share_near_the_defect": 0.81}}}, "top_over_its_two_ends_eV": {"r²SCAN": [0.81, 0.81]}, "top_over_the_lowest_form_eV": {"r²SCAN": 0.81}}], "lowest_route_in_any_direction": {"hops_in_a_repeat": 2, "repeat_A": 5.29, "highest_hop": 1, "migration_barrier_eV": {"r²SCAN": 0.81, "HSE06": 0.84, "DD-PBE0": 0.83, "PBEsol": 0.77}}}], "at_the_boundary": [{"defect": "the O vacancy", "searched": {"PET-MAD": {"starts": 41, "forms": 8, "paths": 82}, "r²SCAN": {"forms": 5, "paths": 6, "further_tops_looked_at": 4}}, "forms": [{"form": "A", "emptiest_O_site_before_it_was_emptied": {"height_A": 0.55, "neighbours_A": {"Hf": [2.05, 2.09, 2.14]}, "next_atom_beyond_those_A": 2.52, "Voronoi_volume_A3": 12.4}, "nearest_atom_to_that_site_now_A": 2.25, "levels": {"r²SCAN": {"highest_filled": {"eV": 0.33, "share_near_the_defect": 0.0}, "lowest_empty": {"eV": 4.04, "share_near_the_defect": 0.65}}, "HSE06": {"highest_filled": {"eV": 0.34, "share_near_the_defect": 0.0}, "lowest_empty": {"eV": 5.07, "share_near_the_defect": 0.7}}}, "over_the_lowest_form_eV": {"r²SCAN": 0.0}}, {"form": "B", "emptiest_O_site_before_it_was_emptied": {"height_A": 3.19, "neighbours_A": {"Hf": [2.05, 2.11, 2.11]}, "next_atom_beyond_those_A": 2.5, "Voronoi_volume_A3": 12.9}, "nearest_atom_to_that_site_now_A": 2.09, "levels": {"r²SCAN": {"highest_filled": {"eV": 0.32, "share_near_the_defect": 0.0}, "lowest_empty": {"eV": 3.79, "share_near_the_defect": 0.73}}}, "over_the_lowest_form_eV": {"r²SCAN": 0.36}}, {"form": "C", "emptiest_O_site_before_it_was_emptied": {"height_A": 2.84, "neighbours_A": {"Hf": [2.05, 2.08, 2.09]}, "next_atom_beyond_those_A": 2.5, "Voronoi_volume_A3": 13.2}, "nearest_atom_to_that_site_now_A": 1.9, "levels": {"r²SCAN": {"highest_filled": {"eV": 0.33, "share_near_the_defect": 0.0}, "lowest_empty": {"eV": 4.06, "share_near_the_defect": 0.6}}}, "over_the_lowest_form_eV": {"r²SCAN": 0.58}}, {"form": "D", "emptiest_O_site_before_it_was_emptied": {"height_A": 2.09, "neighbours_A": {"Hf": [2.13, 2.15, 2.25, 2.25], "O": [2.52, 2.56, 2.56, 2.62, 2.67]}, "next_atom_beyond_those_A": 3.01, "Voronoi_volume_A3": 12.3}, "nearest_atom_to_that_site_now_A": 2.14, "levels": {"r²SCAN": {"highest_filled": {"eV": 0.34, "share_near_the_defect": 0.0}, "lowest_empty": {"eV": 3.68, "share_near_the_defect": 0.77}}}, "over_the_lowest_form_eV": {"r²SCAN": 1.34}}, {"form": "E", "emptiest_O_site_before_it_was_emptied": {"height_A": 3.84, "neighbours_A": {"Hf": [2.16, 2.19, 2.19, 2.25]}, "next_atom_beyond_those_A": 2.54, "Voronoi_volume_A3": 12.3}, "nearest_atom_to_that_site_now_A": 2.18, "levels": {"r²SCAN": {"highest_filled": {"eV": 0.35, "share_near_the_defect": 0.0}, "lowest_empty": {"eV": 3.43, "share_near_the_defect": 0.83}}}, "over_the_lowest_form_eV": {"r²SCAN": 1.83}}], "main_hops": [{"hop": 1, "between_forms": ["A", "C"], "atoms_that_move_A": [["O", 1.94]], "O_at_the_top": {"height_A": 1.31, "neighbours_A": {"Hf": [2.0, 2.15]}, "next_atom_beyond_those_A": 2.57, "Voronoi_volume_A3": 15.1, "Bader_charge_e": -1.37}, "levels": {"r²SCAN": {"highest_filled": {"eV": 0.32, "share_near_the_defect": 0.0}, "lowest_empty": {"eV": 4.17, "share_near_the_defect": 0.56}}}, "top_over_its_two_ends_eV": {"r²SCAN": [0.77, 0.19]}, "top_over_the_lowest_form_eV": {"r²SCAN": 0.77}}, {"hop": 2, "between_forms": ["A", "B"], "atoms_that_move_A": [["O", 2.29], ["O", 2.22]], "O_at_the_top": {"height_A": 2.37, "neighbours_A": {"Hf": [2.04, 2.15]}, "next_atom_beyond_those_A": 2.6, "Voronoi_volume_A3": 14.7, "Bader_charge_e": -1.37}, "levels": {"r²SCAN": {"highest_filled": {"eV": 0.35, "share_near_the_defect": 0.0}, "lowest_empty": {"eV": 3.97, "share_near_the_defect": 0.81}}, "HSE06": {"highest_filled": {"eV": 0.36, "share_near_the_defect": 0.0}, "lowest_empty": {"eV": 5.02, "share_near_the_defect": 0.81}}}, "top_over_its_two_ends_eV": {"r²SCAN": [1.25, 0.89]}, "top_over_the_lowest_form_eV": {"r²SCAN": 1.25}}, {"hop": 3, "between_forms": ["A", "B"], "atoms_that_move_A": [["O", 2.4], ["O", 2.06]], "O_at_the_top": {"height_A": 0.74, "neighbours_A": {"Hf": [2.01, 2.07]}, "next_atom_beyond_those_A": 2.49, "Voronoi_volume_A3": 13.9, "Bader_charge_e": -1.36}, "levels": {"r²SCAN": {"highest_filled": {"eV": 0.32, "share_near_the_defect": 0.0}, "lowest_empty": {"eV": 4.33, "share_near_the_defect": 0.42}}, "HSE06": {"highest_filled": {"eV": 0.34, "share_near_the_defect": 0.0}, "lowest_empty": {"eV": 5.42, "share_near_the_defect": 0.43}}}, "top_over_its_two_ends_eV": {"r²SCAN": [1.29, 0.93]}, "top_over_the_lowest_form_eV": {"r²SCAN": 1.29}}, {"hop": 4, "between_forms": ["A", "C"], "atoms_that_move_A": [["O", 2.41], ["O", 2.31]], "O_at_the_top": {"height_A": 1.94, "neighbours_A": {"Hf": [1.88, 1.88]}, "next_atom_beyond_those_A": 2.47, "Voronoi_volume_A3": 14.6, "Bader_charge_e": -1.27}, "levels": {"r²SCAN": {"highest_filled": {"eV": 0.31, "share_near_the_defect": 0.0}, "lowest_empty": {"eV": 4.24, "share_near_the_defect": 0.5}}}, "top_over_its_two_ends_eV": {"r²SCAN": [1.54, 0.96]}, "top_over_the_lowest_form_eV": {"r²SCAN": 1.54}}, {"hop": 5, "between_forms": ["A", "A"], "atoms_that_move_A": [["O", 2.68], ["O", 2.46], ["O", 2.27]], "O_at_the_top": {"height_A": 0.72, "neighbours_A": {"Hf": [1.94, 2.0]}, "next_atom_beyond_those_A": 2.75, "Voronoi_volume_A3": 15.7, "Bader_charge_e": -1.32}, "levels": {"r²SCAN": {"highest_filled": {"eV": 0.33, "share_near_the_defect": 0.0}, "lowest_empty": {"eV": 3.78, "share_near_the_defect": 0.91}}, "HSE06": {"highest_filled": {"eV": 0.33, "share_near_the_defect": 0.0}, "lowest_empty": {"eV": 4.79, "share_near_the_defect": 0.92}}}, "top_over_its_two_ends_eV": {"r²SCAN": [1.63, 1.63]}, "top_over_the_lowest_form_eV": {"r²SCAN": 1.63}}], "lowest_route_along_[010]": {"hops_in_a_repeat": 3, "repeat_A": {"[010]": 5.18, "[-10-1]": 0.0}, "highest_hop": 5, "migration_barrier_eV": {"r²SCAN": 1.63, "HSE06": 1.61, "DD-PBE0": 1.6, "PBEsol": 1.56}}, "lowest_route_along_[-10-1]": {"hops_in_a_repeat": 2, "repeat_A": {"[010]": 0.0, "[-10-1]": 6.73}, "highest_hop": 3, "migration_barrier_eV": {"r²SCAN": 1.29, "HSE06": 1.28, "DD-PBE0": 1.27, "PBEsol": 1.28}}}], "result": {"in the perfect crystal": {"migration_barrier_eV": {"r²SCAN": 0.81, "HSE06": 0.84, "DD-PBE0": 0.83, "PBEsol": 0.77}}, "along [010]": {"migration_barrier_eV": {"r²SCAN": 1.63, "HSE06": 1.61, "DD-PBE0": 1.6, "PBEsol": 1.56}}, "along [-10-1]": {"migration_barrier_eV": {"r²SCAN": 1.29, "HSE06": 1.28, "DD-PBE0": 1.27, "PBEsol": 1.28}}, "easiest_direction_less_the_perfect_crystal_eV": {"r²SCAN": 0.48, "HSE06": 0.44, "DD-PBE0": 0.44, "PBEsol": 0.51}, "agreement": "The methods agree on the sign. In r²SCAN, HSE06, DD-PBE0 and PBEsol the migration barrier is higher along the boundary. They span 0.07 eV, or 14% of the largest. A charged cell gives no segregation energy, so this doesn't say whether the boundary carries more or less than the crystal. A barrier can be higher only because the defect is bound.", "log10_rates": {"about": "The common logarithm of (kT/h) exp(−E/kT), per second, with that migration barrier as E. The prefactor is assumed, and entropies and correlation are left out, so it may be off by a few powers of ten. It's for a defect that is already there.", "at_400_C": {"easiest direction": {"r²SCAN": 3.5, "HSE06": 3.6, "DD-PBE0": 3.6, "PBEsol": 3.6, "spread": 0.1}, "perfect crystal": {"r²SCAN": 7.1, "HSE06": 6.9, "DD-PBE0": 6.9, "PBEsol": 7.4, "spread": 0.5}}, "at_1000_C": {"easiest direction": {"r²SCAN": 8.3, "HSE06": 8.4, "DD-PBE0": 8.4, "PBEsol": 8.4, "spread": 0.1}, "perfect crystal": {"r²SCAN": 10.2, "HSE06": 10.1, "DD-PBE0": 10.1, "PBEsol": 10.4, "spread": 0.3}}}}, "structures": {"of": "the O vacancy, at the boundary, relaxed in r²SCAN", "cell_A": [[5.1817, 6.7285, 0.0], [-5.1817, 6.7285, 0.0], [-0.0167, 0.0, 31.8787]], "boundary_at_z_A": 15.94, "symbols": "Hf Hf Hf Hf Hf Hf Hf Hf O O O O O O O O O O O O O O O O Hf Hf Hf Hf Hf Hf Hf Hf Hf Hf Hf Hf Hf Hf Hf Hf Hf Hf Hf Hf Hf Hf Hf Hf Hf Hf Hf Hf Hf Hf Hf Hf Hf Hf Hf Hf Hf Hf Hf Hf Hf Hf Hf Hf Hf Hf Hf Hf Hf Hf Hf Hf Hf Hf Hf Hf O O O O O O O O O O O O O O O O O O O O O O O O O O O O O O O O O O O O O O O O O O O O O O O O O O O O O O O O O O O O O O O O O O O O O O O O O O O O O O O O O O O O O O O O O O O O O O O O O O O O O O O O O O O O O O O", "lowest_form_A": [[0.21, 5.35, 0.28], [2.77, 0.28, 1.68], [2.4, 3.64, 30.2], [4.97, 1.99, 31.6], [0.21, 12.08, 0.28], [2.77, 7.01, 1.68], [2.4, 10.37, 30.2], [4.97, 8.72, 31.6], [1.34, 3.4, 0.32], [1.04, 0.57, 0.55], [3.63, 2.12, 1.24], [3.86, 5.07, 1.89], [1.31, 1.71, 29.99], [1.54, 5.49, 30.64], [4.13, 3.94, 31.33], [3.83, 0.04, 31.56], [1.34, 10.13, 0.32], [1.04, 7.3, 0.55], [3.63, 8.85, 1.24], [3.86, 11.8, 1.89], [1.31, 8.43, 29.99], [1.54, 12.22, 30.64], [4.13, 10.67, 31.33], [3.83, 6.77, 31.56], [2.43, 3.5, 2.24], [4.96, 5.27, 3.72], [0.21, 1.76, 4.24], [2.78, 3.5, 5.69], [2.36, 0.01, 6.24], [4.95, 1.75, 7.69], [0.2, 4.99, 8.21], [2.77, 6.72, 9.68], [2.34, 3.25, 10.2], [4.95, 4.99, 11.7], [0.21, 1.45, 12.2], [2.73, 3.26, 13.68], [2.23, 6.46, 14.14], [4.93, 1.36, 15.63], [0.21, 4.81, 16.24], [2.79, 3.11, 17.66], [2.48, 6.6, 18.22], [4.99, 4.82, 19.68], [0.24, 1.59, 20.22], [2.82, 6.58, 21.67], [2.41, 3.34, 22.21], [4.99, 1.61, 23.66], [0.23, 5.1, 24.2], [2.81, 3.37, 25.64], [2.39, 0.13, 26.19], [4.97, 5.12, 27.64], [0.21, 1.9, 28.16], [2.74, 0.13, 29.64], [2.43, 10.23, 2.24], [4.96, 11.99, 3.72], [0.21, 8.49, 4.24], [2.78, 10.23, 5.69], [2.37, 6.74, 6.23], [4.95, 8.48, 7.69], [0.19, 11.72, 8.22], [2.76, 13.45, 9.68], [2.34, 9.95, 10.22], [4.91, 11.67, 11.66], [0.15, 8.24, 12.16], [2.73, 9.93, 13.7], [2.37, 13.16, 14.22], [5.07, 8.27, 15.67], [0.31, 11.28, 16.27], [2.85, 9.78, 17.64], [2.5, 13.32, 18.28], [5.01, 11.54, 19.7], [0.25, 8.34, 20.22], [2.83, 13.31, 21.68], [2.41, 10.07, 22.21], [4.98, 8.33, 23.66], [0.22, 11.83, 24.2], [2.81, 10.1, 25.64], [2.39, 6.86, 26.19], [4.97, 11.85, 27.64], [0.22, 8.62, 28.16], [2.74, 6.86, 29.64], [1.32, 5.33, 2.1], [1.68, 1.64, 2.84], [4.23, 0.44, 3.2], [3.92, 3.29, 3.85], [1.27, 3.75, 4.11], [0.94, 6.57, 4.81], [3.52, 5.42, 5.17], [3.83, 1.53, 5.88], [1.3, 2.0, 6.11], [1.66, 4.82, 6.83], [4.23, 3.68, 7.15], [3.91, 6.5, 7.88], [1.25, 0.25, 8.09], [0.89, 3.07, 8.82], [3.51, 1.93, 9.17], [3.82, 4.76, 9.88], [1.28, 5.23, 10.08], [1.61, 1.33, 10.78], [4.16, 0.16, 11.18], [3.88, 3.08, 11.89], [1.27, 3.49, 12.1], [0.92, 6.3, 12.7], [3.66, 5.15, 13.43], [3.8, 1.4, 13.85], [1.29, 1.7, 14.04], [1.49, 4.61, 14.65], [3.87, 3.34, 15.65], [1.34, 6.69, 16.18], [1.08, 2.87, 16.48], [3.54, 1.23, 17.12], [3.94, 5.07, 17.71], [1.39, 4.79, 18.03], [1.7, 1.73, 18.76], [4.31, 2.93, 19.05], [3.93, 0.1, 19.76], [1.27, 6.37, 20.04], [0.97, 3.51, 20.74], [3.52, 4.66, 21.04], [3.9, 1.85, 21.77], [1.37, 1.37, 22.03], [1.71, 5.28, 22.76], [4.31, 6.41, 23.02], [3.92, 3.6, 23.78], [1.26, 3.13, 24.01], [0.92, 0.3, 24.75], [3.5, 1.43, 25.02], [3.87, 5.35, 25.77], [1.35, 4.88, 26.01], [1.67, 2.05, 26.72], [4.25, 3.2, 27.05], [3.9, 0.38, 27.76], [1.26, 6.65, 28.03], [0.94, 3.81, 28.68], [3.48, 5.0, 29.03], [3.85, 1.97, 29.78], [1.32, 12.06, 2.1], [1.68, 8.36, 2.84], [4.23, 7.17, 3.2], [3.92, 10.02, 3.85], [1.27, 10.48, 4.11], [0.94, 13.3, 4.82], [3.52, 12.15, 5.18], [3.83, 8.26, 5.87], [1.3, 8.73, 6.11], [1.66, 11.54, 6.84], [4.23, 10.4, 7.15], [3.91, 13.23, 7.89], [1.26, 6.98, 8.09], [0.89, 9.8, 8.83], [3.52, 8.64, 9.18], [3.81, 11.46, 9.88], [1.27, 11.96, 10.11], [1.61, 8.04, 10.78], [4.13, 6.87, 11.25], [3.9, 9.67, 11.92], [1.25, 10.19, 12.09], [0.96, 13.03, 12.74], [3.48, 11.8, 13.13], [3.82, 7.96, 14.01], [1.25, 8.41, 14.0], [1.54, 11.3, 14.68], [4.11, 12.89, 15.4], [3.86, 10.1, 15.63], [1.04, 13.33, 16.1], [1.09, 9.45, 16.48], [3.65, 7.86, 17.05], [3.93, 11.76, 17.85], [1.43, 11.45, 18.01], [1.75, 8.46, 18.76], [4.31, 9.61, 19.07], [3.93, 6.8, 19.76], [1.28, 13.07, 20.03], [0.96, 10.26, 20.74], [3.52, 11.39, 21.05], [3.89, 8.57, 21.78], [1.37, 8.11, 22.02], [1.71, 12.01, 22.76], [4.32, 13.14, 23.02], [3.92, 10.33, 23.78], [1.26, 9.86, 24.01], [0.92, 7.03, 24.75], [3.5, 8.16, 25.02], [3.87, 12.08, 25.77], [1.35, 11.61, 26.01], [1.67, 8.78, 26.72], [4.25, 9.93, 27.05], [3.9, 7.11, 27.76], [1.26, 13.37, 28.03], [0.94, 10.53, 28.68], [3.48, 11.72, 29.03], [3.85, 8.7, 29.78]], "top_of_the_easiest_route_A": [[0.21, 5.35, 0.28], [2.77, 0.28, 1.68], [2.4, 3.64, 30.2], [4.97, 1.99, 31.6], [0.21, 12.08, 0.28], [2.77, 7.01, 1.68], [2.4, 10.37, 30.2], [4.97, 8.72, 31.6], [1.34, 3.4, 0.32], [1.04, 0.57, 0.55], [3.63, 2.12, 1.24], [3.86, 5.07, 1.89], [1.31, 1.71, 29.99], [1.54, 5.49, 30.64], [4.13, 3.94, 31.33], [3.83, 0.04, 31.56], [1.34, 10.13, 0.32], [1.04, 7.3, 0.55], [3.63, 8.85, 1.24], [3.86, 11.8, 1.89], [1.31, 8.43, 29.99], [1.54, 12.22, 30.64], [4.13, 10.67, 31.33], [3.83, 6.77, 31.56], [2.43, 3.5, 2.25], [4.95, 5.27, 3.73], [0.2, 1.76, 4.24], [2.77, 3.51, 5.7], [2.35, 0.02, 6.24], [4.93, 1.76, 7.7], [0.18, 4.99, 8.22], [2.74, 6.73, 9.68], [2.32, 3.26, 10.2], [4.91, 5.0, 11.69], [0.16, 1.47, 12.18], [2.7, 3.26, 13.65], [2.23, 6.45, 14.2], [4.9, 1.4, 15.6], [0.12, 4.86, 16.2], [2.67, 3.11, 17.46], [2.5, 6.62, 18.07], [5.14, 4.88, 19.83], [0.25, 1.63, 20.19], [2.87, 6.53, 21.65], [2.43, 3.34, 22.22], [4.99, 1.6, 23.68], [0.25, 5.1, 24.2], [2.81, 3.36, 25.65], [2.4, 0.12, 26.2], [4.97, 5.12, 27.64], [0.22, 1.89, 28.16], [2.74, 0.13, 29.65], [2.43, 10.23, 2.25], [4.95, 12.0, 3.73], [0.2, 8.49, 4.24], [2.76, 10.24, 5.7], [2.35, 6.75, 6.24], [4.92, 8.49, 7.69], [0.18, 11.73, 8.22], [2.74, 13.46, 9.68], [2.31, 9.96, 10.23], [4.88, 11.69, 11.68], [0.13, 8.24, 12.16], [2.67, 9.97, 13.72], [2.31, 13.2, 14.21], [4.99, 8.23, 15.67], [0.2, 11.38, 16.29], [2.75, 9.86, 17.63], [2.5, 13.37, 18.21], [5.01, 11.54, 19.67], [0.36, 8.18, 20.28], [2.84, 13.32, 21.67], [2.45, 10.07, 22.21], [5.0, 8.32, 23.66], [0.24, 11.82, 24.2], [2.82, 10.09, 25.64], [2.41, 6.85, 26.19], [4.97, 11.85, 27.64], [0.22, 8.62, 28.16], [2.74, 6.86, 29.65], [1.32, 5.33, 2.1], [1.68, 1.64, 2.84], [4.22, 0.45, 3.2], [3.9, 3.29, 3.85], [1.26, 3.75, 4.11], [0.93, 6.58, 4.81], [3.5, 5.42, 5.17], [3.82, 1.53, 5.88], [1.29, 2.0, 6.11], [1.64, 4.82, 6.83], [4.22, 3.68, 7.15], [3.88, 6.52, 7.88], [1.23, 0.26, 8.09], [0.87, 3.08, 8.82], [3.48, 1.94, 9.15], [3.79, 4.78, 9.87], [1.25, 5.24, 10.09], [1.59, 1.34, 10.78], [4.15, 0.17, 11.17], [3.84, 3.08, 11.86], [1.22, 3.5, 12.08], [0.89, 6.32, 12.74], [3.6, 5.14, 13.38], [3.76, 1.39, 13.8], [1.23, 1.72, 14.04], [1.44, 4.61, 14.66], [3.79, 3.26, 15.58], [1.23, 6.74, 16.17], [0.91, 2.9, 16.45], [3.66, 1.3, 17.25], [3.67, 5.63, 16.68], [1.38, 4.82, 17.99], [1.69, 1.77, 18.7], [4.23, 3.72, 18.53], [3.97, 0.12, 19.76], [1.32, 6.33, 20.08], [1.0, 3.52, 20.72], [3.61, 4.63, 21.12], [3.93, 1.86, 21.74], [1.39, 1.39, 22.03], [1.73, 5.27, 22.76], [4.34, 6.4, 23.03], [3.94, 3.58, 23.8], [1.27, 3.13, 24.01], [0.95, 0.29, 24.74], [3.51, 1.43, 25.03], [3.89, 5.35, 25.76], [1.36, 4.88, 26.01], [1.67, 2.04, 26.71], [4.25, 3.2, 27.06], [3.91, 0.38, 27.76], [1.26, 6.65, 28.03], [0.95, 3.8, 28.68], [3.49, 5.0, 29.03], [3.86, 1.97, 29.77], [1.32, 12.06, 2.1], [1.68, 8.36, 2.84], [4.22, 7.18, 3.2], [3.9, 10.02, 3.85], [1.26, 10.48, 4.11], [0.93, 13.31, 4.81], [3.5, 12.16, 5.17], [3.82, 8.26, 5.87], [1.29, 8.73, 6.11], [1.64, 11.55, 6.84], [4.21, 10.41, 7.15], [3.88, 13.24, 7.89], [1.23, 6.99, 8.09], [0.87, 9.81, 8.83], [3.49, 8.66, 9.18], [3.79, 11.46, 9.89], [1.25, 11.97, 10.1], [1.58, 8.05, 10.78], [4.1, 6.89, 11.23], [3.85, 9.7, 11.95], [1.21, 10.2, 12.09], [0.91, 13.05, 12.73], [3.44, 11.84, 13.14], [3.77, 7.96, 14.02], [1.21, 8.43, 14.02], [1.41, 11.35, 14.67], [3.99, 12.96, 15.46], [3.76, 10.16, 15.59], [1.14, 13.44, 16.16], [1.03, 9.51, 16.49], [3.57, 8.08, 17.08], [3.88, 11.76, 17.86], [1.34, 11.59, 18.02], [1.65, 8.44, 18.74], [4.26, 9.64, 19.11], [3.98, 6.74, 19.65], [1.37, 13.15, 20.04], [0.99, 10.15, 20.7], [3.54, 11.41, 21.06], [3.91, 8.54, 21.75], [1.4, 8.06, 22.04], [1.68, 11.99, 22.7], [4.33, 13.14, 23.03], [3.94, 10.32, 23.76], [1.28, 9.85, 23.99], [0.93, 7.03, 24.75], [3.52, 8.16, 25.02], [3.89, 12.08, 25.76], [1.36, 11.6, 26.0], [1.68, 8.78, 26.71], [4.25, 9.93, 27.05], [3.91, 7.11, 27.76], [1.26, 13.37, 28.03], [0.95, 10.53, 28.68], [3.49, 11.72, 29.03], [3.86, 8.7, 29.77]]}, "notes_on_the_results": {"doubts": ["For the O vacancy, at the boundary: its highest hop along [010] moves 3 atoms at once, by 7.4 Å in all, in a cell only 8.5 Å wide, so its barrier may depend on that width."]}, "run_times": ["search for forms and paths on the learned potential PET-MAD, 2 runs (191 atoms): 41 to 1,195 s each on 16 vCPUs (AMD EPYC 9755, Intel Xeon).", "r²SCAN relaxations of forms, paths and saddles in the DFT code, 18 runs (191 to 239 atoms): 164 to 1,209 s each on 16 vCPUs (AMD EPYC, Intel Xeon).", "search for forms and paths on the learned potential PET-MAD, 9 runs (191 to 239 atoms): 1 to 986 s each on 8 vCPUs (AMD EPYC, AMD EPYC 9755, Intel Xeon).", "r²SCAN relaxations of forms, paths and saddles in the DFT code, 4 runs (191 atoms): 12 to 43 s each on one H100.", "r²SCAN single point, with a search for lower electronic states, in the DFT code, 12 runs (191 to 240 atoms): 26 to 29 s each on one H100.", "HSE06 stresses of the perfect crystal, for its lattice, in the DFT code (12 atoms): 42 s on 16 vCPUs (AMD EPYC).", "HSE06 single point, with a search for lower electronic states, in the DFT code, 4 runs (191 atoms): 75 to 84 s each on one H100.", "r²SCAN electronic permittivity of the perfect crystal (12 atoms): 29 s on 16 vCPUs (AMD EPYC).", "DD-PBE0 stresses of the perfect crystal, for its lattice, in the DFT code (12 atoms): 34 s on 16 vCPUs (AMD EPYC).", "DD-PBE0 single point, with a search for lower electronic states, in the DFT code, 4 runs (191 atoms): 85 to 96 s each on one H100.", "PBEsol stresses of the perfect crystal, for its lattice, in the DFT code (12 atoms): 10 s on 16 vCPUs (AMD EPYC).", "PBEsol single point, with a search for lower electronic states, in the DFT code, 5 runs (191 to 192 atoms): 17 to 32 s each on one H100.", "HSE06 single point, with a search for lower electronic states, in the DFT code, 4 runs (192 to 240 atoms): 72 to 86 s each on one H200.", "DD-PBE0 single point, with a search for lower electronic states, in the DFT code, 4 runs (192 to 240 atoms): 82 to 99 s each on one H200.", "r²SCAN band edges of the perfect crystal (12 atoms): 5 s on 16 vCPUs (AMD EPYC).", "HSE06 band edges of the perfect crystal (12 atoms): 14 s on 16 vCPUs (AMD EPYC).", "DD-PBE0 band edges of the perfect crystal (12 atoms): 16 s on 16 vCPUs (AMD EPYC).", "PBEsol band edges of the perfect crystal (12 atoms): 4 s on 16 vCPUs (AMD EPYC).", "r²SCAN single point, with a search for lower electronic states, in the DFT code, 3 runs (239 atoms): 529 to 610 s each on 16 vCPUs (AMD EPYC).", "PBEsol single point, with a search for lower electronic states, in the DFT code, 2 runs (239 atoms): 308 to 319 s each on 16 vCPUs (AMD EPYC).", "PBEsol single point, with a search for lower electronic states, in the DFT code (240 atoms): 21 s on one H200."]}